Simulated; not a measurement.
{"material": "Pm-3m LiTl(110) on Fd-3m La₂Hf₂O₇(110)", "family": "metals on semiconductors and insulators", "design": {"substrate": "La2Hf2O7", "film": "LiTl", "fit": 1}, "method": "One abrupt interface between two stoichiometric slabs in vacuum, at 0 K, with the film strained to the substrate. Indices are on the axes of each space group's standard setting. Each crystal was relaxed beforehand in r²SCAN+rVV10 in VASP. The learned potential PET-MAD ranked its faces and endings, and with D3 chose the arrangement, and but for magnetic metals and some other magnets set the film's thinning and inner displacements and each slab's far face, which DFT holds as they are. r²SCAN+rVV10 in our DFT code (PAW, 480 eV, dipole correction) relaxed up to 6 Å on each side of the interface, and the same atoms of each slab alone, for up to three pairs of endings. The values are those of the pair with the highest work of separation less the cost of its two cuts, which is the potential's less what the bare slabs gain in DFT. Band edges are those of the unstrained bulk crystals in HSE06, plus any spin–orbit shift from r²SCAN in VASP, lined up by the atoms' potentials in each slab's middle, and followed to the interface along any field there.", "check_against_measurements": {"summary": "The barriers were compared with published measurements on 249 pairs, whatever face was measured and with a pair's two barriers related by its measured gap, and were 0.45 eV off for electrons and 0.53 for holes (root mean square), with the largest misses on wide gaps. Their differences between two substrates under one metal beat predicting none, though for electrons only narrowly without the gaps of over 5 eV, but those between two metals on one substrate didn't: they were 0.44 eV off against 0.38, though 70% of those measured at 0.2 eV or more had the right sign. The works were compared with those of 62 pairs, mostly from liquid drops on ceramics or glass and then raised by 28% (the median by which the solid metals' calculated surface energies exceed their liquids' measured surface tensions), and were 0.76 J/m² too high on average, most of all on nitrides, SiC and diamond, and their differences were worse than predicting none (1.04 against 0.54 J/m²). The dipole is unchecked. Where two metals' barriers were calculated to differ by 0.65 eV or more, the measured difference was typically a third of that, so a ranking of metals is the calculation's, and may not hold in real contacts. The 25 electron barriers that were calculated at 0.6 eV or less, with 1.5 eV or more for holes, were 0.5 eV too low on average. About a fifth of the library was added after this comparison: most of its magnets, ordered alloys and semimetals, every crystal of over 24 atoms, and those with Pr, Nd or a noble gas. Eleven electron barriers with those metals, seven of them Cr's, were then 0.77 eV off, or 0.43 without Cr on BN, which was 2.2 eV too low. Three more were stopped unfinished.", "properties": {"electron barrier": {"bar": "missed, with an error in a change of substrate of 0.63 eV, against a bar of 0.40 and 1.31 for predicting no change", "least_change_taken_as_resolved": "0.65 eV"}, "hole barrier": {"bar": "missed, with an error in a change of substrate of 0.80 eV, against a bar of 0.40 and 1.71 for predicting no change", "least_change_taken_as_resolved": "0.8 eV"}}, "failed": {"a barrier's change between two metals on one substrate": "an error of 0.44 eV, against a bar of 0.40 and 0.38 for predicting no change", "work of separation": "an error in a change of 1.04 J/m², against a bar of 0.45 and 0.54 for predicting no change"}}, "known_limit": "Against measurements of liquid metals on crystals with a gap, this method's works of separation did worse than predicting no change. They are those of ideal, clean faces, and can be many times the measured ones, above all on diamond, SiC and nitrides. Our DFT code often warns that a k-mesh, which is shifted off Γ, lacks the crystal's symmetry. For 107 bulk crystals with that warning, the HSE06 gaps were within 0.1 eV of VASP's. Its effect on the slabs is untested.", "warnings": ["Nothing tests how far the two crystals would react in time, or whether this interface could be grown. Other faces, endings or oxygen contents can give very different values."], "caution": "Some of these results are doubtful; see the notes after them.", "substrate": {"formula": "La2Hf2O7", "space_group": "Fd-3m", "lattice_lengths_A": [10.736, 10.736, 10.736], "face": "(110)", "cells_in_the_ending": 1, "outer_planes_before_relaxing": "O₂, LaHf at 0.3 Å, O₂ at 0.7 Å, La₂Hf₂O₆ at 2.2 Å (the cut goes through a plane of O₄, and leaves it partly filled, with O₂)", "on_the_relaxed_bare_face": "each element's outermost atom lies at a depth of 0.0 Å for O, 0.2 Å for La and 0.3 Å for Hf", "hse06_gap_eV": 5.9, "r2scan_rvv10_gap_without_spin_orbit_coupling_eV": 4.76, "spin_orbit_coupling_included": true, "bare_ionisation_energy_eV": 6.66, "bare_electron_affinity_eV": 0.76}, "film": {"formula": "LiTl", "space_group": "Pm-3m", "lattice_lengths_A": [3.43, 3.43, 3.43], "face": "(110)", "cells_in_the_ending": 1, "outer_planes_before_relaxing": "LiTl, LiTl at 2.4 Å", "on_the_relaxed_bare_face": "each element's outermost atom lies at a depth of 0.0 Å for Li and 0.1 Å for Tl", "note": "The lattice lengths are the unstrained crystal's, and the bare levels the strained film's.", "bare_work_function_eV": 3.51}, "fit": "9 cells of LiTl(110) on 2 of La₂Hf₂O₇(110), with [2-21] along [001], in 163.0 Å² and 310 atoms; the film is strained by +4.3% and +4.3% in the plane and −2.4% along its normal", "values": {"electron_barrier_eV": 1.59, "hole_barrier_eV": 4.32, "work_of_separation_J_per_m2": 0.75, "shortest_distance_across_A": 1.85, "interface_dipole_eV": 1.16}, "standard_errors": {}, "definitions": {"electron_barrier_eV": "The substrate's conduction edge less the Fermi level.", "hole_barrier_eV": "The Fermi level less the substrate's valence edge.", "work_of_separation_J_per_m2": "The energy to part the interface into two relaxed slabs, with the film still strained.", "shortest_distance_across_A": "The shortest distance between an atom of the substrate and one of the film.", "interface_dipole_eV": "How far joining raises the film's levels against the substrate's, from where a common vacuum level puts them."}, "search": ["the learned potential PET-MAD, with D3's dispersion, relaxed 32 placings, and has a work of separation of 0.73 J/m² for this one", "La₂Hf₂O₇ ends, before relaxing and in one cell of its face, in O₂, LaHf at 0.3 Å, O₂ at 0.7 Å, La₂Hf₂O₆ at 2.2 Å (the cut goes through a plane of O₄, and leaves it partly filled, with O₂)", "LiTl ends, before relaxing and in one cell of its face, in LiTl, LiTl at 2.4 Å"], "other_endings": [], "bonding": "shortest distance across 1.85 Å (Li–O, the film's atom first); contacts within 1.17 times their covalent radii and 0.7 Å of both atoms' shortest: Li–O 5.5 per nm² at 1.85–2.03 Å, Tl–Hf 1.2 per nm² at 3.04–3.52 Å, Tl–La 2.5 per nm² at 3.21–3.92 Å", "structure": {"cell_A": [[0.0, 10.736, 0.0], [-15.183, 0.0, 0.0], [0.0, 0.0, 44.8]], "symbols": "O O La Hf O O La La Hf Hf O O O O O O O O O O La La Hf Hf O O O O La La Hf Hf O O O O O O O O O O La La Hf Hf O O O O La La Hf Hf O O O O O O O O O O La La Hf Hf O O O O La La Hf Hf O O O O O O O O O O La La Hf Hf O O O O La La Hf Hf O O O O O O O O La Hf O O O O La Hf O O La La Hf Hf O O O O O O O O O O La La Hf Hf O O O O La La Hf Hf O O O O O O O O O O La La Hf Hf O O O O La La Hf Hf O O O O O O O O O O La La Hf Hf O O O O La La Hf Hf O O O O O O O O O O La La Hf Hf O O O O La La Hf Hf O O O O O O O O La Hf O O Li Tl Li Tl Li Tl Li Tl Li Tl Li Tl Li Tl Li Tl Li Tl Li Tl Li Tl Li Tl Li Tl Li Tl Li Tl Li Tl Li Tl Li Tl Li Tl Li Tl Li Tl Li Tl Li Tl Li Tl Li Tl Li Tl Li Tl Li Tl Li Tl Li Tl Li Tl Li Tl Li Tl Li Tl Li Tl Li Tl Li Tl Li Tl Li Tl Li Tl Li Tl Li Tl Li Tl Li Tl Li Tl", "substrate_atoms": 220, "positions_from_the_learned_potential_A": [[-1.69, 8.11, 6.95], [-5.9, 8.11, 6.95], [-3.8, 9.57, 7.16], [-0.0, 9.23, 7.29], [-6.12, 0.01, 7.51], [-1.47, 0.01, 7.51], [-5.67, 6.7, 8.92], [-1.92, 6.7, 8.92], [-5.79, 1.2, 9.11], [-1.8, 1.2, 9.11], [-3.8, 8.3, 8.98], [-15.18, 5.51, 9.06], [-15.18, 2.12, 9.04], [-3.8, 0.72, 8.79], [-15.18, 8.55, 9.11], [-3.8, 5.18, 9.03], [-6.01, 10.7, 10.61], [-5.34, 2.7, 10.48], [-2.26, 2.7, 10.47], [-1.58, 10.7, 10.62], [-0.0, 4.04, 10.78], [-3.8, 9.26, 11.02], [-7.59, 9.32, 11.0], [-3.8, 4.1, 10.8], [-1.58, 8.07, 11.29], [-2.24, 5.36, 11.3], [-5.36, 5.36, 11.3], [-6.01, 8.07, 11.29], [-1.9, 1.34, 12.82], [-5.69, 1.34, 12.82], [-1.9, 6.71, 12.82], [-5.69, 6.71, 12.82], [-0.0, 2.68, 12.82], [-3.8, 10.74, 12.82], [-3.8, 7.57, 12.82], [-7.59, 5.85, 12.82], [-3.8, 3.16, 12.82], [-7.59, 10.26, 12.82], [-2.24, 5.37, 14.38], [-1.56, 8.05, 14.38], [-6.03, 8.05, 14.38], [-5.35, 5.37, 14.38], [-3.8, 9.39, 14.72], [-7.59, 4.03, 14.72], [-3.8, 4.03, 14.72], [-7.59, 9.39, 14.72], [-5.35, 2.68, 15.06], [-6.03, 10.74, 15.06], [-1.56, 10.74, 15.06], [-2.24, 2.68, 15.06], [-5.69, 6.71, 16.62], [-1.9, 6.71, 16.62], [-5.69, 1.34, 16.62], [-1.9, 1.34, 16.62], [-3.8, 8.05, 16.62], [-7.59, 5.37, 16.62], [-7.59, 2.2, 16.62], [-3.8, 0.48, 16.62], [-7.59, 8.53, 16.62], [-3.8, 4.89, 16.62], [-6.03, 0.0, 18.18], [-5.35, 2.68, 18.18], [-2.24, 2.68, 18.18], [-1.56, 0.0, 18.18], [-7.59, 4.03, 18.52], [-3.8, 9.39, 18.52], [-7.59, 9.39, 18.52], [-3.8, 4.03, 18.52], [-1.56, 8.05, 18.86], [-2.24, 5.37, 18.86], [-5.35, 5.37, 18.86], [-6.03, 8.05, 18.86], [-1.92, 1.41, 20.34], [-5.67, 1.4, 20.36], [-1.89, 6.67, 20.39], [-5.71, 6.66, 20.39], [-7.58, 2.71, 20.48], [-3.8, 0.0, 20.44], [-3.8, 7.56, 20.43], [-7.59, 5.87, 20.38], [-3.81, 3.18, 20.47], [-7.57, 10.3, 20.41], [-2.23, 5.37, 21.96], [-1.58, 8.04, 21.98], [-6.03, 8.05, 21.96], [-5.38, 5.32, 21.93], [-3.81, 9.23, 22.22], [-7.57, 4.01, 22.52], [-3.81, 4.12, 22.46], [-7.6, 9.34, 22.21], [-5.29, 2.7, 22.89], [-5.97, 10.68, 22.68], [-1.62, 10.71, 22.61], [-2.21, 2.76, 22.75], [-5.7, 6.76, 24.25], [-1.94, 6.72, 24.26], [-5.76, 1.17, 24.19], [-1.84, 1.27, 24.03], [-3.77, 8.35, 24.38], [-7.6, 5.51, 24.18], [-7.56, 2.07, 24.26], [-3.75, 0.81, 24.56], [-7.66, 8.66, 24.14], [-3.79, 5.25, 24.19], [-6.06, 10.66, 25.86], [-1.37, 0.12, 25.71], [-3.47, 9.73, 26.19], [-7.67, 9.21, 26.03], [-1.56, 8.2, 26.42], [-6.4, 7.68, 26.32], [-9.28, 8.11, 6.95], [-13.5, 8.11, 6.95], [-11.39, 9.57, 7.16], [-7.59, 9.23, 7.29], [-13.71, 0.01, 7.51], [-9.07, 0.01, 7.51], [-13.26, 6.7, 8.92], [-9.52, 6.7, 8.92], [-13.38, 1.2, 9.11], [-9.4, 1.2, 9.11], [-11.39, 8.3, 8.98], [-7.59, 5.51, 9.06], [-7.59, 2.12, 9.04], [-11.39, 0.72, 8.79], [-7.59, 8.55, 9.11], [-11.39, 5.18, 9.03], [-13.6, 10.7, 10.61], [-12.93, 2.7, 10.48], [-9.85, 2.7, 10.47], [-9.17, 10.7, 10.62], [-7.59, 4.04, 10.78], [-11.39, 9.26, 11.02], [-0.0, 9.32, 11.0], [-11.39, 4.1, 10.8], [-9.17, 8.07, 11.29], [-9.83, 5.36, 11.3], [-12.95, 5.36, 11.3], [-13.6, 8.07, 11.29], [-9.49, 1.34, 12.82], [-13.29, 1.34, 12.82], [-9.49, 6.71, 12.82], [-13.29, 6.71, 12.82], [-7.59, 2.68, 12.82], [-11.39, 10.74, 12.82], [-11.39, 7.57, 12.82], [0.0, 5.85, 12.82], [-11.39, 3.16, 12.82], [0.0, 10.26, 12.82], [-9.83, 5.37, 14.38], [-9.15, 8.05, 14.38], [-13.63, 8.05, 14.38], [-12.95, 5.37, 14.38], [-11.39, 9.39, 14.72], [0.0, 4.03, 14.72], [-11.39, 4.03, 14.72], [0.0, 9.39, 14.72], [-12.95, 2.68, 15.06], [-13.63, 10.74, 15.06], [-9.15, 10.74, 15.06], [-9.83, 2.68, 15.06], [-13.29, 6.71, 16.62], [-9.49, 6.71, 16.62], [-13.29, 1.34, 16.62], [-9.49, 1.34, 16.62], [-11.39, 8.05, 16.62], [0.0, 5.37, 16.62], [0.0, 2.2, 16.62], [-11.39, 0.48, 16.62], [0.0, 8.53, 16.62], [-11.39, 4.89, 16.62], [-13.63, 0.0, 18.18], [-12.95, 2.68, 18.18], [-9.83, 2.68, 18.18], [-9.15, 0.0, 18.18], [0.0, 4.03, 18.52], [-11.39, 9.39, 18.52], [0.0, 9.39, 18.52], [-11.39, 4.03, 18.52], [-9.15, 8.05, 18.86], [-9.83, 5.37, 18.86], [-12.95, 5.37, 18.86], [-13.63, 8.05, 18.86], [-9.51, 1.41, 20.35], [-13.27, 1.41, 20.33], [-9.47, 6.67, 20.39], [-13.29, 6.67, 20.39], [-0.01, 2.71, 20.46], [-11.39, 0.03, 20.41], [-11.39, 7.55, 20.41], [-0.0, 5.85, 20.41], [-11.37, 3.19, 20.46], [-0.03, 10.28, 20.41], [-9.81, 5.36, 21.95], [-9.16, 8.06, 21.93], [-13.64, 8.09, 21.89], [-12.95, 5.39, 21.98], [-11.41, 9.23, 22.16], [-15.18, 4.12, 22.43], [-11.38, 4.14, 22.44], [-0.01, 9.32, 22.21], [-12.97, 2.77, 22.73], [-13.6, 10.72, 22.58], [-9.18, 10.72, 22.61], [-9.84, 2.75, 22.84], [-13.22, 6.62, 24.45], [-9.53, 6.71, 24.26], [-13.34, 1.26, 24.0], [-9.39, 1.22, 24.1], [-11.46, 8.22, 24.2], [-0.01, 5.52, 24.21], [-15.18, 2.14, 24.35], [-11.39, 0.77, 24.38], [-15.13, 8.59, 24.17], [-11.38, 5.16, 24.22], [-13.74, 0.17, 25.69], [-9.11, 0.15, 25.84], [-11.42, 9.7, 26.0], [-15.1, 9.32, 25.98], [-9.45, 8.15, 26.27], [-13.45, 8.24, 26.42], [-13.65, 8.53, 37.85], [-14.49, 0.77, 37.74], [-12.8, 0.18, 35.37], [-0.16, 9.13, 35.53], [-13.64, 8.54, 33.12], [-14.49, 0.78, 33.12], [-12.76, 0.54, 31.09], [-0.32, 8.96, 30.46], [-13.39, 8.05, 28.25], [-14.42, 0.55, 28.8], [-1.84, 9.72, 37.85], [-2.68, 1.97, 37.74], [-0.99, 1.38, 35.37], [-3.53, 10.32, 35.53], [-1.83, 9.73, 33.12], [-2.68, 1.97, 33.12], [-1.09, 1.39, 30.8], [-3.52, 10.45, 30.32], [-1.52, 7.38, 28.05], [-2.93, 2.11, 28.23], [-0.16, 3.76, 37.85], [-1.0, 6.74, 37.74], [-14.49, 6.15, 35.37], [-1.84, 4.36, 35.53], [-0.15, 3.76, 33.12], [-0.99, 6.75, 33.12], [-14.59, 6.13, 30.6], [-1.8, 4.3, 30.64], [-15.18, 1.46, 26.21], [-0.24, 4.12, 27.81], [-5.22, 0.18, 37.85], [-6.06, 3.16, 37.74], [-4.37, 2.57, 35.37], [-6.9, 0.78, 35.53], [-5.21, 0.19, 33.12], [-6.05, 3.17, 33.12], [-4.33, 2.8, 30.81], [-6.66, 1.07, 30.58], [-5.96, 0.61, 27.63], [-6.21, 3.44, 28.22], [-3.53, 4.95, 37.85], [-4.37, 7.93, 37.74], [-2.68, 7.34, 35.37], [-5.22, 5.55, 35.53], [-3.52, 4.96, 33.12], [-4.37, 7.94, 33.12], [-2.67, 7.11, 30.92], [-5.47, 5.6, 30.6], [-3.57, 5.05, 28.47], [-4.39, 7.91, 28.86], [-8.59, 1.37, 37.85], [-9.43, 4.35, 37.74], [-7.74, 3.76, 35.37], [-10.28, 1.97, 35.53], [-8.58, 1.38, 33.12], [-9.43, 4.36, 33.12], [-7.73, 3.83, 30.85], [-9.84, 1.92, 30.5], [-8.98, 1.0, 27.54], [-9.34, 4.35, 28.16], [-6.9, 6.14, 37.85], [-7.74, 9.12, 37.74], [-6.05, 8.53, 35.37], [-8.59, 6.74, 35.53], [-6.9, 6.15, 33.12], [-7.74, 9.13, 33.12], [-6.0, 8.57, 31.07], [-8.62, 6.63, 30.51], [-6.75, 6.61, 27.77], [-7.58, 9.37, 29.07], [-11.97, 2.56, 37.85], [-12.81, 5.55, 37.74], [-11.12, 4.96, 35.37], [-13.65, 3.16, 35.53], [-11.96, 2.57, 33.12], [-12.8, 5.55, 33.12], [-11.07, 4.68, 30.82], [-13.8, 3.26, 30.67], [-11.99, 2.38, 28.58], [-12.46, 5.31, 28.33], [-10.28, 7.34, 37.85], [-11.12, 10.32, 37.74], [-9.43, 9.73, 35.37], [-11.97, 7.94, 35.53], [-10.27, 7.34, 33.12], [-11.11, 10.32, 33.12], [-9.46, 9.53, 31.05], [-11.91, 7.62, 30.66], [-9.78, 7.63, 28.01], [-11.26, 10.26, 29.13]], "relaxed_positions_A": [[-1.69, 8.11, 6.95], [-5.9, 8.11, 6.95], [-3.8, 9.57, 7.16], [-0.0, 9.23, 7.29], [-6.12, 0.01, 7.51], [-1.47, 0.01, 7.51], [-5.67, 6.7, 8.92], [-1.92, 6.7, 8.92], [-5.79, 1.2, 9.11], [-1.8, 1.2, 9.11], [-3.8, 8.3, 8.98], [-15.18, 5.51, 9.06], [-15.18, 2.12, 9.04], [-3.8, 0.72, 8.79], [-15.18, 8.55, 9.11], [-3.8, 5.18, 9.03], [-6.01, 10.7, 10.61], [-5.34, 2.7, 10.48], [-2.26, 2.7, 10.47], [-1.58, 10.7, 10.62], [-0.0, 4.04, 10.78], [-3.8, 9.26, 11.02], [-7.59, 9.32, 11.0], [-3.8, 4.1, 10.8], [-1.58, 8.07, 11.29], [-2.24, 5.36, 11.3], [-5.36, 5.36, 11.3], [-6.01, 8.07, 11.29], [-1.9, 1.34, 12.82], [-5.69, 1.34, 12.82], [-1.9, 6.71, 12.82], [-5.69, 6.71, 12.82], [0.0, 2.68, 12.82], [-3.8, 10.74, 12.82], [-3.8, 7.57, 12.82], [-7.59, 5.85, 12.82], [-3.8, 3.16, 12.82], [-7.59, 10.26, 12.82], [-2.24, 5.37, 14.38], [-1.56, 8.05, 14.38], [-6.03, 8.05, 14.38], [-5.35, 5.37, 14.38], [-3.8, 9.39, 14.72], [-7.59, 4.03, 14.72], [-3.8, 4.03, 14.72], [-7.59, 9.39, 14.72], [-5.35, 2.68, 15.06], [-6.03, 10.74, 15.06], [-1.56, 10.74, 15.06], [-2.24, 2.68, 15.06], [-5.69, 6.71, 16.62], [-1.9, 6.71, 16.62], [-5.69, 1.34, 16.62], [-1.9, 1.34, 16.62], [-3.8, 8.05, 16.62], [-7.59, 5.37, 16.62], [-7.59, 2.2, 16.62], [-3.8, 0.48, 16.62], [-7.59, 8.53, 16.62], [-3.8, 4.89, 16.62], [-6.03, 0.0, 18.18], [-5.35, 2.68, 18.18], [-2.24, 2.68, 18.18], [-1.56, 0.0, 18.18], [-7.59, 4.03, 18.52], [-3.8, 9.39, 18.52], [-7.59, 9.39, 18.52], [-3.8, 4.03, 18.52], [-1.56, 8.05, 18.86], [-2.24, 5.37, 18.86], [-5.35, 5.37, 18.86], [-6.03, 8.05, 18.86], [-1.92, 1.41, 20.38], [-5.66, 1.41, 20.41], [-1.9, 6.67, 20.41], [-5.7, 6.67, 20.41], [-7.58, 2.71, 20.46], [-3.8, 0.0, 20.44], [-3.8, 7.57, 20.43], [-7.59, 5.88, 20.36], [-3.81, 3.18, 20.45], [-7.58, 10.29, 20.41], [-2.22, 5.36, 21.95], [-1.58, 8.04, 21.99], [-6.03, 8.04, 21.98], [-5.38, 5.31, 21.92], [-3.82, 9.26, 22.27], [-7.56, 4.01, 22.52], [-3.81, 4.13, 22.47], [-7.6, 9.32, 22.23], [-5.28, 2.68, 22.85], [-5.99, 10.69, 22.67], [-1.6, 10.72, 22.61], [-2.22, 2.74, 22.71], [-5.7, 6.74, 24.34], [-1.92, 6.73, 24.28], [-5.75, 1.17, 24.18], [-1.84, 1.27, 24.04], [-3.78, 8.32, 24.38], [-7.61, 5.53, 24.15], [-7.56, 2.07, 24.2], [-3.76, 0.68, 24.41], [-7.66, 8.66, 24.15], [-3.79, 5.23, 24.19], [-6.07, 10.66, 25.84], [-1.36, 0.12, 25.69], [-3.47, 9.72, 26.21], [-7.68, 9.22, 26.05], [-1.55, 8.17, 26.36], [-6.44, 7.67, 26.35], [-9.28, 8.11, 6.95], [-13.5, 8.11, 6.95], [-11.39, 9.57, 7.16], [-7.59, 9.23, 7.29], [-13.71, 0.01, 7.51], [-9.07, 0.01, 7.51], [-13.26, 6.7, 8.92], [-9.52, 6.7, 8.92], [-13.38, 1.2, 9.11], [-9.4, 1.2, 9.11], [-11.39, 8.3, 8.98], [-7.59, 5.51, 9.06], [-7.59, 2.12, 9.04], [-11.39, 0.72, 8.79], [-7.59, 8.55, 9.11], [-11.39, 5.18, 9.03], [-13.6, 10.7, 10.61], [-12.93, 2.7, 10.48], [-9.85, 2.7, 10.47], [-9.17, 10.7, 10.62], [-7.59, 4.04, 10.78], [-11.39, 9.26, 11.02], [-0.0, 9.32, 11.0], [-11.39, 4.1, 10.8], [-9.17, 8.07, 11.29], [-9.83, 5.36, 11.3], [-12.95, 5.36, 11.3], [-13.6, 8.07, 11.29], [-9.49, 1.34, 12.82], [-13.29, 1.34, 12.82], [-9.49, 6.71, 12.82], [-13.29, 6.71, 12.82], [-7.59, 2.68, 12.82], [-11.39, 10.74, 12.82], [-11.39, 7.57, 12.82], [0.0, 5.85, 12.82], [-11.39, 3.16, 12.82], [0.0, 10.26, 12.82], [-9.83, 5.37, 14.38], [-9.15, 8.05, 14.38], [-13.63, 8.05, 14.38], [-12.95, 5.37, 14.38], [-11.39, 9.39, 14.72], [0.0, 4.03, 14.72], [-11.39, 4.03, 14.72], [0.0, 9.39, 14.72], [-12.95, 2.68, 15.06], [-13.63, 10.74, 15.06], [-9.15, 10.74, 15.06], [-9.83, 2.68, 15.06], [-13.29, 6.71, 16.62], [-9.49, 6.71, 16.62], [-13.29, 1.34, 16.62], [-9.49, 1.34, 16.62], [-11.39, 8.05, 16.62], [0.0, 5.37, 16.62], [0.0, 2.2, 16.62], [-11.39, 0.48, 16.62], [0.0, 8.53, 16.62], [-11.39, 4.89, 16.62], [-13.63, 0.0, 18.18], [-12.95, 2.68, 18.18], [-9.83, 2.68, 18.18], [-9.15, 0.0, 18.18], [0.0, 4.03, 18.52], [-11.39, 9.39, 18.52], [0.0, 9.39, 18.52], [-11.39, 4.03, 18.52], [-9.15, 8.05, 18.86], [-9.83, 5.37, 18.86], [-12.95, 5.37, 18.86], [-13.63, 8.05, 18.86], [-9.51, 1.41, 20.4], [-13.26, 1.41, 20.37], [-9.48, 6.67, 20.4], [-13.29, 6.67, 20.41], [-0.0, 2.72, 20.45], [-11.39, 0.02, 20.41], [-11.39, 7.56, 20.4], [-0.01, 5.86, 20.39], [-11.37, 3.18, 20.44], [-0.02, 10.28, 20.41], [-9.81, 5.35, 21.94], [-9.16, 8.05, 21.95], [-13.64, 8.1, 21.86], [-12.95, 5.37, 21.96], [-11.43, 9.22, 22.2], [-15.17, 4.11, 22.45], [-11.38, 4.13, 22.44], [-0.0, 9.32, 22.22], [-12.96, 2.75, 22.69], [-13.61, 10.73, 22.57], [-9.18, 10.71, 22.62], [-9.84, 2.72, 22.79], [-13.22, 6.58, 24.59], [-9.53, 6.71, 24.29], [-13.33, 1.26, 24.01], [-9.4, 1.23, 24.09], [-11.48, 8.19, 24.22], [-0.0, 5.54, 24.19], [-15.18, 2.14, 24.29], [-11.39, 0.71, 24.33], [-15.1, 8.59, 24.17], [-11.37, 5.13, 24.22], [-13.75, 0.17, 25.68], [-9.11, 0.16, 25.83], [-11.42, 9.69, 26.03], [-15.1, 9.33, 25.97], [-9.46, 8.15, 26.28], [-13.45, 8.24, 26.44], [-13.65, 8.54, 37.8], [-14.49, 0.79, 37.69], [-12.8, 0.2, 35.32], [-0.15, 9.14, 35.48], [-13.64, 8.55, 33.06], [-14.48, 0.79, 33.06], [-12.74, 0.66, 31.09], [-0.53, 9.01, 30.34], [-13.44, 8.07, 28.28], [-14.35, 0.56, 28.8], [-1.84, 9.73, 37.8], [-2.68, 1.98, 37.69], [-0.99, 1.39, 35.32], [-3.52, 10.33, 35.48], [-1.83, 9.74, 33.06], [-2.67, 1.99, 33.06], [-1.11, 1.4, 30.75], [-3.59, 10.45, 30.35], [-1.5, 7.32, 27.99], [-2.97, 2.08, 28.14], [-0.15, 3.77, 37.8], [-0.99, 6.75, 37.69], [-14.48, 6.16, 35.32], [-1.84, 4.37, 35.48], [-0.14, 3.78, 33.06], [-0.99, 6.76, 33.06], [-14.63, 6.2, 30.52], [-1.76, 4.29, 30.62], [-15.19, 1.49, 26.21], [-0.32, 3.99, 27.73], [-5.21, 0.19, 37.8], [-6.05, 3.17, 37.69], [-4.36, 2.58, 35.32], [-6.9, 0.79, 35.48], [-5.2, 0.2, 33.06], [-6.05, 3.18, 33.06], [-4.31, 2.75, 30.77], [-6.71, 1.13, 30.58], [-5.97, 0.68, 27.59], [-6.13, 3.47, 28.26], [-3.52, 4.96, 37.8], [-4.36, 7.94, 37.69], [-2.67, 7.35, 35.32], [-5.21, 5.56, 35.48], [-3.52, 4.97, 33.06], [-4.36, 7.95, 33.06], [-2.62, 7.04, 30.88], [-5.42, 5.55, 30.61], [-3.52, 5.0, 28.41], [-4.32, 7.84, 28.86], [-8.59, 1.38, 37.8], [-9.43, 4.36, 37.69], [-7.74, 3.77, 35.32], [-10.27, 1.98, 35.48], [-8.58, 1.39, 33.06], [-9.42, 4.37, 33.06], [-7.74, 3.86, 30.81], [-9.82, 1.95, 30.48], [-9.0, 1.01, 27.56], [-9.35, 4.35, 28.19], [-6.9, 6.15, 37.8], [-7.74, 9.14, 37.69], [-6.05, 8.55, 35.32], [-8.59, 6.75, 35.48], [-6.89, 6.16, 33.06], [-7.73, 9.14, 33.06], [-6.03, 8.47, 31.0], [-8.54, 6.64, 30.5], [-6.76, 6.62, 27.83], [-7.61, 9.46, 29.08], [-11.96, 2.58, 37.8], [-12.8, 5.56, 37.69], [-11.11, 4.97, 35.32], [-13.65, 3.18, 35.48], [-11.95, 2.58, 33.06], [-12.79, 5.56, 33.06], [-11.08, 4.67, 30.75], [-13.83, 3.33, 30.63], [-11.97, 2.39, 28.54], [-12.62, 5.24, 28.22], [-10.27, 7.35, 37.8], [-11.11, 10.33, 37.69], [-9.42, 9.74, 35.32], [-11.96, 7.95, 35.48], [-10.26, 7.35, 33.06], [-11.11, 10.34, 33.06], [-9.48, 9.47, 31.04], [-11.82, 7.55, 30.57], [-9.78, 7.58, 28.03], [-11.25, 10.3, 29.18]], "largest_force_eV_per_A": 0.036}, "notes_on_the_results": {"warnings": ["La₂Hf₂O₇'s bare levels, and so the dipole, are those of its partly filled plane, and may be far from a real surface's. So may the line-up, where the crystals hardly bond.", "The joined cell has rearranged, moving an atom of Li in LiTl by 3.1 Å, and another search could end elsewhere.", "The crystals have begun to react or mix, and the values include that. These atoms have lost at least half of their shortest bonds to their own crystal, and are bonded to the other: 2 Li of LiTl (from Tl to O)."]}, "run_times": ["structure search with the learned potential PET-MAD and D3 (310 atoms): 1,022 s on 16 vCPUs (AMD EPYC).", "r²SCAN+rVV10 potentials and edges of a bulk crystal in our DFT code (22 atoms): 9 s on 16 vCPUs (AMD EPYC).", "HSE06 band edges of a bulk crystal in our DFT code (22 atoms): 20 s on 60 vCPUs (AMD EPYC).", "r²SCAN+rVV10 relaxation of a slab in our DFT code (310 atoms): 1,305 s on 60 vCPUs (Intel Xeon).", "r²SCAN+rVV10 single point of a slab in our DFT code (310 atoms): 404 s on 60 vCPUs (Intel Xeon).", "r²SCAN+rVV10 relaxation of a slab in our DFT code, 2 runs (90 to 220 atoms): 74 to 414 s each on 16 vCPUs (AMD EPYC, Intel Xeon).", "r²SCAN+rVV10 single point of a slab in our DFT code, 2 runs (90 to 220 atoms): 47 to 399 s each on 16 vCPUs (AMD EPYC, Intel Xeon).", "r²SCAN+rVV10 relaxation of a slab in our DFT code, with no result as it stopped with an error, 2 runs: 751 to 952 s each on 16 vCPUs (Intel Xeon)."]}